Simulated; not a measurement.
{"formula": "Ta3AsP6O24", "space_group": "R3", "property": "band gap", "method": {"name": "HSE06, without phonons or spin–orbit coupling, but for the values that name the coupling", "program": "dft", "known_error": "In our tests on 25 oxides of early transition metals to which it gave 2 to 4 eV, HSE06 missed the measured gap, mostly an edge of absorption, by 0.4 eV on average, and was usually too wide."}, "notes": ["The change that spin–orbit coupling makes to the gap is from HSE06 made self-consistent with it.", "Coordinates of k are in the reciprocal axes of the conventional cell."], "structure": {"cell": {"a": 8.644, "c": 22.398}, "sites": [["Ta", "3a", 0, 0, 0], ["Ta", "3a", 0, 0, 0.215], ["Ta", "3a", 0, 0, 0.4963], ["As", "3a", 0, 0, 0.7104], ["P", "9b", 0.008, 0.2812, 0.1056], ["P", "9b", 0.0532, 0.668, 0.2733], ["O", "9b", 0.0184, 0.1892, 0.1631], ["O", "9b", 0.0213, 0.8257, 0.5492], ["O", "9b", 0.0661, 0.2069, 0.0525], ["O", "9b", 0.0772, 0.2365, 0.7647], ["O", "9b", 0.1468, 0.6751, 0.9289], ["O", "9b", 0.1563, 0.4787, 0.1129], ["O", "9b", 0.1839, 0.735, 0.3245], ["O", "9b", 0.1796, 0.7286, 0.6195]], "relaxed_in": "r²SCAN", "starting_structure": "a guess, made by putting other elements into another crystal's structure, and relaxing or resizing it with learned potentials"}, "values": {"band_gap_eV": 3.97, "gap_type": "direct", "valence_top_at": "zone-boundary point k = (0, 0, 1.5)", "conduction_bottom_at": "zone-boundary point k = (0, 0, 1.5)", "least_direct_gap_eV": 3.97, "band_gap_with_spin_orbit_eV": 3.91, "least_direct_gap_with_spin_orbit_eV": 3.91}, "ground_state": {"method": "r²SCAN", "program": "dft", "energy_above_hull_meV_per_atom": 0, "band_gap_eV": 3.06, "band_gap_with_spin_orbit_eV": 2.99, "magnetic_order": "none"}, "run_times": {"this_property": ["HSE06 single point with band energies, 2 runs (34 atoms): 31 s (2×2×2 k-mesh, bands at 1 k-point) and 50 s (16 k-points, bands at 2 k-points) on 16 vCPUs (AMD EPYC).", "HSE06+SOC single point with band energies (34 atoms, 2×2×2 k-mesh, bands at 1 k-point): 2.5 min on 32 vCPUs (AMD EPYC).", "Together these used 1.7 vCPU-hours."]}}